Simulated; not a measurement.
{"material": "I4/mcm Zr₂Ni(211) on P4₂/mnm ZnSb₂O₆(100)", "family": "metals on semiconductors and insulators", "design": {"substrate": "ZnSb2O6", "film": "Zr2Ni", "fit": 1}, "method": "One abrupt interface between two stoichiometric slabs in vacuum, at 0 K, with the film strained to the substrate. Indices are on the axes of each space group's standard setting. Each crystal was relaxed beforehand in r²SCAN+rVV10 in VASP. The learned potential PET-MAD ranked its faces and endings, and with D3 chose the arrangement, and but for magnetic metals and some other magnets set the film's thinning and inner displacements and each slab's far face, which DFT holds as they are. r²SCAN+rVV10 in our DFT code (PAW, 480 eV, dipole correction) relaxed up to 6 Å on each side of the interface, and the same atoms of each slab alone, for up to three pairs of endings. The values are those of the pair with the highest work of separation less the cost of its two cuts, which is the potential's less what the bare slabs gain in DFT. Band edges are those of the unstrained bulk crystals in HSE06, plus any spin–orbit shift from r²SCAN in VASP, lined up by the atoms' potentials in each slab's middle, and followed to the interface along any field there.", "check_against_measurements": {"summary": "The barriers were compared with published measurements on 249 pairs, whatever face was measured and with a pair's two barriers related by its measured gap, and were 0.45 eV off for electrons and 0.53 for holes (root mean square), with the largest misses on wide gaps. Their differences between two substrates under one metal beat predicting none, though for electrons only narrowly without the gaps of over 5 eV, but those between two metals on one substrate didn't: they were 0.44 eV off against 0.38, though 70% of those measured at 0.2 eV or more had the right sign. The works were compared with those of 62 pairs, mostly from liquid drops on ceramics or glass and then raised by 28% (the median by which the solid metals' calculated surface energies exceed their liquids' measured surface tensions), and were 0.76 J/m² too high on average, most of all on nitrides, SiC and diamond, and their differences were worse than predicting none (1.04 against 0.54 J/m²). The dipole is unchecked. Where two metals' barriers were calculated to differ by 0.65 eV or more, the measured difference was typically a third of that, so a ranking of metals is the calculation's, and may not hold in real contacts. The 25 electron barriers that were calculated at 0.6 eV or less, with 1.5 eV or more for holes, were 0.5 eV too low on average. About a fifth of the library was added after this comparison: most of its magnets, ordered alloys and semimetals, every crystal of over 24 atoms, and those with Pr, Nd or a noble gas. Eleven electron barriers with those metals, seven of them Cr's, were then 0.77 eV off, or 0.43 without Cr on BN, which was 2.2 eV too low. Three more were stopped unfinished.", "properties": {"electron barrier": {"bar": "missed, with an error in a change of substrate of 0.63 eV, against a bar of 0.40 and 1.31 for predicting no change", "least_change_taken_as_resolved": "0.65 eV"}, "hole barrier": {"bar": "missed, with an error in a change of substrate of 0.80 eV, against a bar of 0.40 and 1.71 for predicting no change", "least_change_taken_as_resolved": "0.8 eV"}}, "failed": {"a barrier's change between two metals on one substrate": "an error of 0.44 eV, against a bar of 0.40 and 0.38 for predicting no change", "work of separation": "an error in a change of 1.04 J/m², against a bar of 0.45 and 0.54 for predicting no change"}}, "known_limit": "Against measurements of liquid metals on crystals with a gap, this method's works of separation did worse than predicting no change. They are those of ideal, clean faces, and can be many times the measured ones, above all on diamond, SiC and nitrides.", "warnings": ["Nothing tests how far the two crystals would react in time, or whether this interface could be grown. Other faces, endings or oxygen contents can give very different values."], "caution": "Some of these results are doubtful; see the notes after them.", "substrate": {"formula": "ZnSb2O6", "space_group": "P4_2/mnm", "lattice_lengths_A": [4.668, 4.668, 9.299], "face": "(100)", "cells_in_the_ending": 1, "outer_planes_before_relaxing": "O₃, ZnSb₂ at 0.9 Å, O₃ at 1.8 Å, O₃ at 2.3 Å", "on_the_relaxed_bare_face": "each element's outermost atom lies at a depth of 0.0 Å for O, 0.8 Å for Zn and 1.1 Å for Sb", "hse06_gap_eV": 2.81, "r2scan_rvv10_gap_without_spin_orbit_coupling_eV": 1.65, "spin_orbit_coupling_included": true, "bare_ionisation_energy_eV": 9.42, "bare_electron_affinity_eV": 6.61}, "film": {"formula": "Zr2Ni", "space_group": "I4/mcm", "lattice_lengths_A": [6.451, 6.451, 5.235], "face": "(211)", "cells_in_the_ending": 1, "outer_planes_before_relaxing": "Ni, ZrNi at 1.4 Å, Zr₂ at 1.9 Å, ZrNi at 2.4 Å", "on_the_relaxed_bare_face": "each element's outermost atom lies at a depth of 0.0 Å for Ni and 1.2 Å for Zr", "note": "The lattice lengths are the unstrained crystal's, and the bare levels the strained film's.", "bare_work_function_eV": 4.08}, "fit": "2 cells of Zr₂Ni(211) on 2 of ZnSb₂O₆(100), with [11-3] along [010], in 86.8 Å² and 204 atoms; the film is strained by +2.8% and −2.1% in the plane and +0.1% along its normal", "values": {"electron_barrier_eV": -0.45, "hole_barrier_eV": 3.26, "work_of_separation_J_per_m2": 5.28, "shortest_distance_across_A": 1.95, "interface_dipole_eV": -2.08}, "standard_errors": {"electron_barrier_eV": 0.45, "hole_barrier_eV": 0.45, "interface_dipole_eV": 0.45}, "definitions": {"electron_barrier_eV": "The substrate's conduction edge less the Fermi level.", "hole_barrier_eV": "The Fermi level less the substrate's valence edge.", "work_of_separation_J_per_m2": "The energy to part the interface into two relaxed slabs, with the film still strained.", "shortest_distance_across_A": "The shortest distance between an atom of the substrate and one of the film.", "interface_dipole_eV": "How far joining raises the film's levels against the substrate's, from where a common vacuum level puts them.", "standard_errors": "Rough allowances for tied endings, a field in a slab, charge in r²SCAN's bands or a semimetal's gap on the k-mesh. They aren't statistical, and leave out the method's own error."}, "search": ["the learned potential PET-MAD, with D3's dispersion, relaxed 48 placings of 3 pairs of endings, and has a work of separation of 4.46 J/m² for this one", "ZnSb₂O₆ ends, before relaxing and in one cell of its face, in O₃, ZnSb₂ at 0.9 Å, O₃ at 1.8 Å, O₃ at 2.3 Å", "Zr₂Ni ends, before relaxing and in one cell of its face, in Ni, ZrNi at 1.4 Å, Zr₂ at 1.9 Å, ZrNi at 2.4 Å"], "other_endings": ["in the same DFT with Zr₂Ni ending in ZrNi, Zr₂ at 0.6 Å, ZrNi at 1.2 Å, ZrNi at 2.6 Å, which ranks 0.21 J/m² behind: electron barrier −0.64 eV, hole barrier 3.45 eV, dipole −1.96 eV and work of separation 4.90 J/m², with a bare work function of 4.01 eV for Zr₂Ni and Ni–O nearest across (its joined cell's furthest atom, of O, moved 2.74 Å; less sure, for charge in r²SCAN's own bands, a negative barrier, a rearranged joined cell and the start of a reaction or of mixing)", "in the same DFT with Zr₂Ni ending in Zr, Zr₂ at 0.4 Å, ZrNi at 0.9 Å, ZrNi at 2.4 Å, which ranks 0.29 J/m² behind: electron barrier −0.68 eV, hole barrier 3.49 eV, dipole −2.25 eV and work of separation 4.98 J/m², with a bare work function of 3.69 eV for Zr₂Ni and Zr–O nearest across (its joined cell's furthest atom, of O, moved 2.83 Å; less sure, for charge in r²SCAN's own bands, a negative barrier, a rearranged joined cell and the start of a reaction or of mixing)"], "bonding": "shortest distance across 1.95 Å (Ni–O, the film's atom first); contacts within 1.17 times their covalent radii and 0.7 Å of both atoms' shortest: Ni–O 3.5 per nm² at 1.95–2.13 Å, Zr–O 21.9 per nm² at 2.02–2.55 Å, Ni–Sb 2.3 per nm² at 2.54–2.70 Å, Zr–Sb 1.2 per nm² at 2.89 Å", "structure": {"cell_A": [[-9.335, 0.0, 0.0], [-4.668, -9.299, 0.0], [0.0, 0.0, 44.8]], "symbols": "O O O Zn Sb Sb O O O O O O Zn Sb Sb O O O O O O Zn Sb Sb O O O O O O Zn Sb Sb O O O O O O Zn Sb Sb O O O O O O Zn Sb Sb O O O O O O Zn Sb Sb O O O O O O Zn Sb Sb O O O O O O Zn Sb Sb O O O O O O Zn Sb Sb O O O O O O Zn Sb Sb O O O O O O Zn Sb Sb O O O O O O Zn Sb Sb O O O O O O Zn Sb Sb O O O O O O Zn Sb Sb O O O O O O Zn Sb Sb O O O Zr Zr Zr Zr Ni Ni Zr Zr Zr Zr Ni Ni Zr Zr Zr Zr Ni Ni Zr Zr Zr Zr Ni Ni Zr Zr Zr Zr Ni Ni Zr Zr Zr Zr Ni Ni Zr Zr Zr Zr Ni Ni Zr Zr Zr Zr Ni Ni Zr Zr Zr Zr Ni Ni Zr Zr Zr Zr Ni Ni", "substrate_atoms": 144, "positions_from_the_learned_potential_A": [[-6.39, -2.95, 6.67], [-6.39, -6.35, 6.67], [-6.22, -9.3, 6.83], [-6.76, -4.65, 7.51], [-6.95, -7.73, 7.82], [-6.95, -1.57, 7.82], [-3.38, -0.0, 8.53], [-8.09, -6.3, 8.61], [-8.09, -3.0, 8.61], [-5.67, -1.58, 9.28], [-5.67, -7.72, 9.28], [-5.62, -4.65, 9.23], [-9.3, -9.3, 10.17], [-9.35, -3.1, 10.12], [-9.35, -6.2, 10.12], [-8.45, -4.65, 10.99], [-8.39, -7.69, 11.04], [-8.39, -1.61, 11.04], [-6.06, -3.05, 11.55], [-6.06, -6.25, 11.55], [-6.11, -9.3, 11.59], [-7.0, -4.65, 12.47], [-7.0, -7.74, 12.47], [-7.0, -1.56, 12.47], [-3.22, 0.0, 13.35], [-7.93, -6.26, 13.4], [-7.93, -3.04, 13.4], [-5.6, -1.61, 13.87], [-5.6, -7.69, 13.87], [-5.55, -4.65, 13.92], [-4.67, 0.0, 14.8], [-9.34, -3.09, 14.8], [-9.34, -6.21, 14.8], [-8.45, -4.65, 15.69], [-8.41, -7.69, 15.73], [-8.41, -1.61, 15.73], [-6.07, -3.04, 16.21], [-6.07, -6.26, 16.21], [-1.45, 0.0, 16.25], [-7.0, -4.65, 17.14], [-7.0, -7.74, 17.14], [-7.0, -1.56, 17.14], [-3.22, 0.0, 18.02], [-7.93, -6.26, 18.07], [-7.93, -3.04, 18.07], [-5.6, -1.61, 18.54], [-5.6, -7.69, 18.54], [-5.55, -4.65, 18.58], [-4.67, 0.0, 19.47], [-9.34, -3.09, 19.47], [-9.34, -6.21, 19.47], [-8.47, -4.65, 20.41], [-8.42, -7.68, 20.5], [-8.43, -1.6, 20.45], [-6.04, -3.08, 20.96], [-6.01, -6.23, 21.02], [-6.07, -9.26, 21.04], [-7.03, -4.65, 21.82], [-7.01, -7.7, 21.89], [-7.01, -1.58, 21.8], [-3.19, -0.02, 22.83], [-7.9, -6.24, 22.91], [-7.91, -3.06, 22.8], [-5.69, -1.63, 23.31], [-5.67, -7.7, 23.51], [-5.39, -4.61, 23.7], [-4.81, -0.01, 23.89], [-9.32, -3.1, 24.23], [-9.52, -6.17, 24.2], [-7.81, -3.58, 26.93], [-7.54, -7.05, 26.63], [-8.21, -1.2, 25.11], [-1.72, -2.95, 6.67], [-11.06, -6.35, 6.67], [-10.89, -9.3, 6.83], [-11.43, -4.65, 7.51], [-11.62, -7.73, 7.82], [-2.28, -1.57, 7.82], [-8.05, -0.0, 8.53], [-3.43, -6.3, 8.61], [-3.43, -3.0, 8.61], [-1.0, -1.58, 9.28], [-10.34, -7.72, 9.28], [-10.29, -4.65, 9.23], [-13.97, -9.3, 10.17], [-4.68, -3.1, 10.12], [-4.68, -6.2, 10.12], [-3.78, -4.65, 10.99], [-13.06, -7.69, 11.04], [-3.72, -1.61, 11.04], [-10.73, -3.05, 11.55], [-10.73, -6.25, 11.55], [-10.78, -9.3, 11.59], [-2.33, -4.65, 12.47], [-11.67, -7.74, 12.47], [-2.33, -1.56, 12.47], [-7.89, 0.0, 13.35], [-3.26, -6.26, 13.4], [-3.26, -3.04, 13.4], [-0.93, -1.61, 13.87], [-10.27, -7.69, 13.87], [-10.22, -4.65, 13.92], [0.0, 0.0, 14.8], [-4.67, -3.09, 14.8], [-4.67, -6.21, 14.8], [-3.78, -4.65, 15.69], [-13.07, -7.69, 15.73], [-3.74, -1.61, 15.73], [-10.74, -3.04, 16.21], [-10.74, -6.26, 16.21], [-6.12, 0.0, 16.25], [-2.33, -4.65, 17.14], [-11.67, -7.74, 17.14], [-2.33, -1.56, 17.14], [-7.89, 0.0, 18.02], [-3.26, -6.26, 18.07], [-3.26, -3.04, 18.07], [-0.93, -1.61, 18.54], [-10.27, -7.69, 18.54], [-10.22, -4.65, 18.58], [0.0, 0.0, 19.47], [-4.67, -3.09, 19.47], [-4.67, -6.21, 19.47], [-3.79, -4.65, 20.39], [-13.12, -7.7, 20.44], [-3.76, -1.58, 20.43], [-10.72, -3.03, 20.89], [-10.76, -6.27, 20.9], [-6.09, -0.01, 20.97], [-11.66, -4.66, 21.74], [-11.7, -7.74, 21.78], [-2.32, -1.55, 21.77], [-12.57, -9.29, 22.69], [-3.26, -6.32, 22.88], [-3.26, -3.06, 22.66], [-1.02, -1.64, 23.32], [-10.33, -7.71, 23.26], [-10.24, -4.64, 23.18], [-0.06, -0.04, 23.93], [-4.44, -2.93, 24.22], [-4.55, -6.27, 24.41], [-4.49, -3.88, 26.57], [-12.33, -8.4, 26.91], [-5.15, -0.11, 25.8], [-6.48, -0.65, 38.13], [-9.52, -1.9, 37.81], [-3.35, -2.32, 37.79], [-8.82, -8.11, 37.38], [-10.96, -4.15, 37.28], [-11.1, -8.46, 36.01], [-6.54, -9.28, 35.82], [-4.89, -1.44, 35.46], [-8.02, -1.33, 35.32], [-1.87, -2.78, 34.97], [-8.84, -8.17, 34.7], [-4.21, -3.18, 33.45], [-11.22, -8.53, 33.27], [-0.34, -0.67, 32.84], [-3.47, -0.66, 32.8], [-8.91, -6.73, 32.41], [-1.91, -2.81, 32.19], [-8.97, -2.42, 30.94], [-4.31, -3.2, 30.7], [-9.68, -9.19, 30.25], [-10.5, -4.63, 30.21], [-2.01, -1.34, 29.99], [-8.99, -6.75, 29.48], [-4.51, -1.7, 28.53], [-9.04, -2.5, 28.33], [-2.77, -3.76, 27.67], [-8.5, -8.71, 27.23], [-6.88, -0.86, 26.62], [-2.2, -1.25, 27.55], [-9.75, -1.25, 26.23], [-8.82, -5.3, 38.13], [-11.86, -6.55, 37.81], [-5.68, -6.97, 37.79], [-6.48, -3.46, 37.38], [-13.29, -8.8, 37.28], [-8.77, -3.81, 36.01], [-4.21, -4.63, 35.82], [-7.23, -6.08, 35.46], [-10.36, -5.98, 35.32], [-4.21, -7.43, 34.97], [-6.51, -3.52, 34.7], [-6.54, -7.83, 33.45], [-8.89, -3.88, 33.27], [-2.67, -5.32, 32.84], [-5.8, -5.31, 32.8], [-6.57, -2.08, 32.41], [-4.24, -7.46, 32.19], [-11.28, -7.12, 30.88], [-6.62, -7.78, 30.66], [-7.41, -4.63, 30.43], [-12.89, -9.21, 30.31], [-4.34, -6.02, 29.78], [-6.72, -1.99, 29.59], [-6.66, -6.43, 28.31], [-11.37, -7.07, 28.16], [-4.99, -8.38, 27.56], [-6.01, -3.91, 27.85], [-8.81, -5.45, 27.09], [-4.36, -5.91, 26.91], [-11.18, -5.62, 26.11]], "relaxed_positions_A": [[-6.39, -2.95, 6.67], [-6.39, -6.35, 6.67], [-6.22, -9.3, 6.83], [-6.76, -4.65, 7.51], [-6.95, -7.73, 7.82], [-6.95, -1.57, 7.82], [-3.38, -0.0, 8.53], [-8.09, -6.3, 8.61], [-8.09, -3.0, 8.61], [-5.67, -1.58, 9.28], [-5.67, -7.72, 9.28], [-5.62, -4.65, 9.23], [-9.3, -9.3, 10.17], [-9.35, -3.1, 10.12], [-9.35, -6.2, 10.12], [-8.45, -4.65, 10.99], [-8.39, -7.69, 11.04], [-8.39, -1.61, 11.04], [-6.06, -3.05, 11.55], [-6.06, -6.25, 11.55], [-6.11, -9.3, 11.59], [-7.0, -4.65, 12.47], [-7.0, -7.74, 12.47], [-7.0, -1.56, 12.47], [-3.22, 0.0, 13.35], [-7.93, -6.26, 13.4], [-7.93, -3.04, 13.4], [-5.6, -1.61, 13.87], [-5.6, -7.69, 13.87], [-5.55, -4.65, 13.92], [-4.67, 0.0, 14.8], [-9.34, -3.09, 14.8], [-9.34, -6.21, 14.8], [-8.45, -4.65, 15.69], [-8.41, -7.69, 15.73], [-8.41, -1.61, 15.73], [-6.07, -3.04, 16.21], [-6.07, -6.26, 16.21], [-1.45, 0.0, 16.25], [-7.0, -4.65, 17.14], [-7.0, -7.74, 17.14], [-7.0, -1.56, 17.14], [-3.22, 0.0, 18.02], [-7.93, -6.26, 18.07], [-7.93, -3.04, 18.07], [-5.6, -1.61, 18.54], [-5.6, -7.69, 18.54], [-5.55, -4.65, 18.58], [-4.67, 0.0, 19.47], [-9.34, -3.09, 19.47], [-9.34, -6.21, 19.47], [-8.44, -4.64, 20.38], [-8.39, -7.68, 20.44], [-8.42, -1.59, 20.38], [-6.04, -3.05, 20.91], [-6.03, -6.28, 21.05], [-6.01, -9.22, 21.12], [-7.05, -4.67, 21.94], [-7.1, -7.68, 21.97], [-7.01, -1.56, 21.75], [-3.26, -0.08, 22.68], [-8.12, -6.27, 22.89], [-8.01, -2.91, 22.73], [-5.72, -1.53, 23.25], [-5.95, -7.78, 23.91], [-5.82, -4.55, 23.48], [-4.47, -0.16, 24.26], [-9.35, -3.1, 24.18], [-10.0, -6.24, 23.9], [-8.24, -3.25, 27.05], [-7.87, -7.02, 26.1], [-8.81, -1.05, 25.21], [-1.72, -2.95, 6.67], [-11.06, -6.35, 6.67], [-10.89, -9.3, 6.83], [-11.43, -4.65, 7.51], [-11.62, -7.73, 7.82], [-2.28, -1.57, 7.82], [-8.05, -0.0, 8.53], [-3.43, -6.3, 8.61], [-3.43, -3.0, 8.61], [-1.0, -1.58, 9.28], [-10.34, -7.72, 9.28], [-10.29, -4.65, 9.23], [-13.97, -9.3, 10.17], [-4.68, -3.1, 10.12], [-4.68, -6.2, 10.12], [-3.78, -4.65, 10.99], [-13.06, -7.69, 11.04], [-3.72, -1.61, 11.04], [-10.73, -3.05, 11.55], [-10.73, -6.25, 11.55], [-10.78, -9.3, 11.59], [-2.33, -4.65, 12.47], [-11.67, -7.74, 12.47], [-2.33, -1.56, 12.47], [-7.89, 0.0, 13.35], [-3.26, -6.26, 13.4], [-3.26, -3.04, 13.4], [-0.93, -1.61, 13.87], [-10.27, -7.69, 13.87], [-10.22, -4.65, 13.92], [0.0, 0.0, 14.8], [-4.67, -3.09, 14.8], [-4.67, -6.21, 14.8], [-3.78, -4.65, 15.69], [-13.07, -7.69, 15.73], [-3.74, -1.61, 15.73], [-10.74, -3.04, 16.21], [-10.74, -6.26, 16.21], [-6.12, 0.0, 16.25], [-2.33, -4.65, 17.14], [-11.67, -7.74, 17.14], [-2.33, -1.56, 17.14], [-7.89, 0.0, 18.02], [-3.26, -6.26, 18.07], [-3.26, -3.04, 18.07], [-0.93, -1.61, 18.54], [-10.27, -7.69, 18.54], [-10.22, -4.65, 18.58], [0.0, 0.0, 19.47], [-4.67, -3.09, 19.47], [-4.67, -6.21, 19.47], [-3.79, -4.67, 20.35], [-13.08, -7.64, 20.47], [-3.73, -1.57, 20.34], [-10.75, -3.01, 20.82], [-10.7, -6.28, 20.87], [-6.16, -0.02, 20.84], [-11.7, -4.68, 21.72], [-11.61, -7.78, 21.78], [-2.34, -1.56, 21.73], [-12.58, -9.29, 22.63], [-2.66, -6.34, 23.08], [-3.35, -3.07, 22.51], [-1.13, -1.69, 23.31], [-10.14, -8.04, 23.16], [-10.2, -4.49, 23.02], [-0.18, 0.01, 23.62], [-4.73, -3.11, 23.91], [-4.03, -5.18, 26.25], [-5.82, -2.08, 26.4], [-13.47, -8.39, 27.34], [-6.28, 0.81, 26.42], [-7.35, -0.58, 37.84], [-10.39, -1.84, 37.51], [-4.22, -2.25, 37.49], [-9.68, -8.04, 37.08], [-11.83, -4.08, 36.99], [-11.97, -8.4, 35.72], [-7.41, -9.21, 35.53], [-5.76, -1.37, 35.17], [-8.89, -1.27, 35.02], [-2.74, -2.71, 34.67], [-9.71, -8.11, 34.4], [-5.08, -3.11, 33.15], [-12.09, -8.46, 32.98], [-1.2, -0.6, 32.55], [-4.34, -0.59, 32.51], [-9.77, -6.66, 32.11], [-2.77, -2.75, 31.9], [-9.81, -2.34, 30.63], [-5.3, -3.12, 30.53], [-10.57, -9.04, 30.07], [-11.29, -4.61, 30.02], [-2.99, -1.4, 29.7], [-9.69, -6.54, 28.97], [-5.19, -1.54, 28.33], [-9.94, -2.48, 28.04], [-3.54, -2.18, 26.38], [-8.96, -8.48, 27.11], [-7.46, -0.84, 26.7], [-2.01, 0.15, 28.04], [-10.52, -0.96, 26.13], [-9.69, -5.23, 37.84], [-12.72, -6.49, 37.51], [-6.55, -6.9, 37.49], [-7.35, -3.39, 37.08], [-14.16, -8.73, 36.99], [-9.63, -3.75, 35.72], [-5.07, -4.56, 35.53], [-8.09, -6.02, 35.17], [-11.22, -5.92, 35.02], [-5.08, -7.36, 34.67], [-7.38, -3.46, 34.4], [-7.41, -7.76, 33.15], [-9.75, -3.81, 32.98], [-3.54, -5.25, 32.55], [-6.67, -5.24, 32.51], [-7.44, -2.01, 32.11], [-5.11, -7.4, 31.9], [-12.23, -7.06, 30.41], [-7.56, -7.75, 30.39], [-8.14, -4.52, 30.06], [-13.83, -8.99, 29.43], [-5.2, -5.91, 29.61], [-7.55, -1.76, 29.37], [-7.24, -6.5, 28.08], [-11.83, -7.09, 27.69], [-5.85, -7.52, 25.98], [-6.26, -3.79, 27.56], [-8.89, -5.18, 26.55], [-3.76, -3.68, 28.48], [-11.15, -4.59, 27.35]], "largest_force_eV_per_A": 0.056}, "notes_on_the_results": {"warnings": ["The Fermi level has reached r²SCAN's own conduction band, whose carriers hold it back, so the barriers are less sure. The edges are read just behind the relaxed atoms.", "A negative barrier's size isn't reliable, since the edges were corrected after the charge had settled, and the k-mesh misses the band's extremum. It means that there is little or no barrier, and that the other is about the gap.", "The joined cell has rearranged, moving an atom of O in ZnSb₂O₆ by 3.8 Å and an atom of Ni in Zr₂Ni by 3.1 Å, and another search could end elsewhere.", "The crystals have begun to react or mix, and the values include that. These atoms have lost at least half of their shortest bonds to their own crystal, and are bonded to the other: 4 O of ZnSb₂O₆ (from Sb to Zr), 1 Sb of ZnSb₂O₆ (from O to Ni) and 1 O of ZnSb₂O₆ (from Zn to Zr)."]}, "run_times": ["structure search with the learned potential PET-MAD and D3 (204 atoms): 877 s on 16 vCPUs (AMD EPYC).", "r²SCAN+rVV10 potentials and edges of a bulk crystal in our DFT code (18 atoms): 7 s on 16 vCPUs (AMD EPYC).", "HSE06 band edges of a bulk crystal in our DFT code (18 atoms): 8 s on 16 vCPUs (AMD EPYC).", "r²SCAN+rVV10 relaxation of a slab in our DFT code, 9 runs (60 to 204 atoms): 74 to 2,527 s each on 16 vCPUs (AMD EPYC, Intel Xeon).", "r²SCAN+rVV10 single point of a slab in our DFT code, 3 runs (204 atoms): 284 to 494 s each on 60 vCPUs (AMD EPYC, Intel Xeon).", "r²SCAN+rVV10 single point of a slab in our DFT code, 4 runs (60 to 144 atoms): 60 to 195 s each on 16 vCPUs (AMD EPYC)."]}